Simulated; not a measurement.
{"material": "C2/m TaAs₂(20-1) on Pnma Sr₂Sn(001)", "family": "metals on semiconductors and insulators", "design": {"substrate": "Sr2Sn", "film": "TaAs2", "fit": 1}, "method": "One abrupt interface between two stoichiometric slabs in vacuum, at 0 K, with the film strained to the substrate. Indices are on the axes of each space group's standard setting. Each crystal was relaxed beforehand in r²SCAN+rVV10 in VASP. The learned potential PET-MAD ranked its faces and endings, and with D3 chose the arrangement, and but for magnetic metals and some other magnets set the film's thinning and inner displacements and each slab's far face, which DFT holds as they are. r²SCAN+rVV10 in our DFT code (PAW, 480 eV, dipole correction) relaxed up to 6 Å on each side of the interface, and the same atoms of each slab alone, for up to three pairs of endings. The values are those of the pair with the highest work of separation less the cost of its two cuts, which is the potential's less what the bare slabs gain in DFT. Band edges are those of the unstrained bulk crystals in HSE06, plus any spin–orbit shift from r²SCAN in VASP, lined up by the atoms' potentials in each slab's middle, and followed to the interface along any field there.", "check_against_measurements": {"summary": "The barriers were compared with published measurements on 249 pairs, whatever face was measured and with a pair's two barriers related by its measured gap, and were 0.45 eV off for electrons and 0.53 for holes (root mean square), with the largest misses on wide gaps. Their differences between two substrates under one metal beat predicting none, though for electrons only narrowly without the gaps of over 5 eV, but those between two metals on one substrate didn't: they were 0.44 eV off against 0.38, though 70% of those measured at 0.2 eV or more had the right sign. The works were compared with those of 62 pairs, mostly from liquid drops on ceramics or glass and then raised by 28% (the median by which the solid metals' calculated surface energies exceed their liquids' measured surface tensions), and were 0.76 J/m² too high on average, most of all on nitrides, SiC and diamond, and their differences were worse than predicting none (1.04 against 0.54 J/m²). The dipole is unchecked. Where two metals' barriers were calculated to differ by 0.65 eV or more, the measured difference was typically a third of that, so a ranking of metals is the calculation's, and may not hold in real contacts. The 25 electron barriers that were calculated at 0.6 eV or less, with 1.5 eV or more for holes, were 0.5 eV too low on average. About a fifth of the library was added after this comparison: most of its magnets, ordered alloys and semimetals, every crystal of over 24 atoms, and those with Pr, Nd or a noble gas. Eleven electron barriers with those metals, seven of them Cr's, were then 0.77 eV off, or 0.43 without Cr on BN, which was 2.2 eV too low. Three more were stopped unfinished.", "properties": {"electron barrier": {"bar": "missed, with an error in a change of substrate of 0.63 eV, against a bar of 0.40 and 1.31 for predicting no change", "least_change_taken_as_resolved": "0.65 eV"}, "hole barrier": {"bar": "missed, with an error in a change of substrate of 0.80 eV, against a bar of 0.40 and 1.71 for predicting no change", "least_change_taken_as_resolved": "0.8 eV"}}, "failed": {"a barrier's change between two metals on one substrate": "an error of 0.44 eV, against a bar of 0.40 and 0.38 for predicting no change", "work of separation": "an error in a change of 1.04 J/m², against a bar of 0.45 and 0.54 for predicting no change"}}, "known_limit": "Against measurements of liquid metals on crystals with a gap, this method's works of separation did worse than predicting no change. They are those of ideal, clean faces, and can be many times the measured ones, above all on diamond, SiC and nitrides.", "warnings": ["Nothing tests how far the two crystals would react in time, or whether this interface could be grown. Other faces, endings or oxygen contents can give very different values."], "caution": "Some of these results are doubtful; see the notes after them.", "substrate": {"formula": "Sr2Sn", "space_group": "Pnma", "lattice_lengths_A": [8.388, 5.35, 10.078], "face": "(001)", "cells_in_the_ending": 1, "outer_planes_before_relaxing": "Sr, Sn at 0.7 Å, Sr at 1.1 Å, Sr at 2.6 Å", "on_the_relaxed_bare_face": "each element's outermost atom lies at a depth of 0.0 Å for Sr and 0.7 Å for Sn", "hse06_gap_eV": 0.53, "r2scan_rvv10_gap_without_spin_orbit_coupling_eV": 0.47, "spin_orbit_coupling_included": true, "bare_ionisation_energy_eV": 2.68, "bare_electron_affinity_eV": 2.15}, "film": {"formula": "TaAs2", "space_group": "C2/m", "lattice_lengths_A": [9.348, 3.406, 7.78], "face": "(20-1)", "cells_in_the_ending": 1, "outer_planes_before_relaxing": "As₂, Ta at 0.8 Å, Ta at 1.9 Å, As₂ at 2.6 Å", "on_the_relaxed_bare_face": "each element's outermost atom lies at a depth of 0.0 Å for As and 0.8 Å for Ta", "note": "The lattice lengths are the unstrained crystal's, and the bare levels the strained film's.", "bare_work_function_eV": 5.4}, "fit": "4 cells of TaAs₂(20-1) on 2 of Sr₂Sn(001), with [1-32] along [100], in 89.8 Å² and 132 atoms; the film is strained by −0.1% and −3.0% in the plane and +0.9% along its normal", "values": {"electron_barrier_eV": 0.61, "hole_barrier_eV": -0.08, "work_of_separation_J_per_m2": 1.6, "shortest_distance_across_A": 2.76, "interface_dipole_eV": 2.64}, "standard_errors": {"electron_barrier_eV": 0.2, "hole_barrier_eV": 0.2, "interface_dipole_eV": 0.2}, "definitions": {"electron_barrier_eV": "The substrate's conduction edge less the Fermi level.", "hole_barrier_eV": "The Fermi level less the substrate's valence edge.", "work_of_separation_J_per_m2": "The energy to part the interface into two relaxed slabs, with the film still strained.", "shortest_distance_across_A": "The shortest distance between an atom of the substrate and one of the film.", "interface_dipole_eV": "How far joining raises the film's levels against the substrate's, from where a common vacuum level puts them.", "standard_errors": "Rough allowances for tied endings, a field in a slab, charge in r²SCAN's bands or a semimetal's gap on the k-mesh. They aren't statistical, and leave out the method's own error."}, "search": ["the learned potential PET-MAD, with D3's dispersion, relaxed 32 placings, and has a work of separation of 1.79 J/m² for this one", "Sr₂Sn ends, before relaxing and in one cell of its face, in Sr, Sn at 0.7 Å, Sr at 1.1 Å, Sr at 2.6 Å", "TaAs₂ ends, before relaxing and in one cell of its face, in As₂, Ta at 0.8 Å, Ta at 1.9 Å, As₂ at 2.6 Å"], "other_endings": [], "bonding": "shortest distance across 2.76 Å (As–Sn, the film's atom first); contacts within 1.17 times their covalent radii and 0.7 Å of both atoms' shortest: As–Sn 1.1 per nm² at 2.76 Å, As–Sr 16.7 per nm² at 2.96–3.49 Å, Ta–Sn 1.1 per nm² at 3.17 Å, Ta–Sr 2.2 per nm² at 3.25–3.56 Å", "structure": {"cell_A": [[0.0, 8.388, 0.0], [-10.701, 0.0, 0.0], [0.0, 0.0, 50.4]], "symbols": "Sr Sn Sr Sr Sn Sr Sr Sn Sr Sr Sn Sr Sr Sn Sr Sr Sn Sr Sr Sn Sr Sr Sn Sr Sr Sn Sr Sr Sn Sr Sr Sn Sr Sr Sn Sr Sr Sn Sr Sr Sn Sr Sr Sn Sr Sr Sn Sr Sr Sn Sr Sr Sn Sr Sr Sn Sr Sr Sn Sr As As Ta Ta As As As As Ta Ta As As As As Ta Ta As As As As Ta Ta As As As As Ta Ta As As As As Ta Ta As As As As Ta Ta As As As As Ta Ta As As As As Ta Ta As As As As Ta Ta As As As As Ta Ta As As As As Ta Ta As As", "substrate_atoms": 60, "positions_from_the_learned_potential_A": [[-1.34, 3.94, 6.52], [-4.01, 2.15, 7.26], [-4.02, 7.22, 7.24], [-1.34, 1.19, 8.94], [-1.34, 6.26, 9.15], [-4.01, 4.05, 10.01], [-4.01, 8.21, 11.38], [-1.34, 2.11, 12.12], [-1.34, 5.5, 12.46], [-4.01, 2.88, 13.94], [-4.01, 6.28, 14.28], [-1.34, 0.18, 15.02], [-1.34, 4.37, 16.41], [-4.01, 2.09, 17.16], [-4.01, 7.08, 17.5], [-1.34, 1.31, 18.98], [-1.34, 6.3, 19.32], [-4.01, 4.02, 20.06], [-4.01, 8.21, 21.45], [-1.34, 2.11, 22.2], [-1.34, 5.5, 22.53], [-4.01, 2.88, 24.02], [-4.01, 6.28, 24.35], [-1.34, 0.18, 25.1], [-1.49, 4.44, 26.31], [-4.14, 1.84, 27.1], [-4.45, 7.68, 29.34], [-1.23, 1.12, 29.2], [-1.44, 6.35, 28.95], [-3.76, 3.92, 29.6], [-6.69, 3.94, 6.52], [-9.36, 2.15, 7.26], [-9.37, 7.22, 7.24], [-6.69, 1.19, 8.94], [-6.69, 6.26, 9.15], [-9.36, 4.05, 10.01], [-9.36, 8.21, 11.38], [-6.69, 2.11, 12.12], [-6.69, 5.5, 12.46], [-9.36, 2.88, 13.94], [-9.36, 6.28, 14.28], [-6.69, 0.18, 15.02], [-6.69, 4.37, 16.41], [-9.36, 2.09, 17.16], [-9.36, 7.08, 17.5], [-6.69, 1.31, 18.98], [-6.69, 6.3, 19.32], [-9.36, 4.02, 20.06], [-9.36, 8.21, 21.45], [-6.69, 2.11, 22.2], [-6.69, 5.5, 22.53], [-9.36, 2.88, 24.02], [-9.36, 6.28, 24.35], [-6.69, 0.18, 25.1], [-6.56, 4.31, 26.46], [-9.44, 1.94, 27.04], [-9.19, 7.11, 27.67], [-7.08, 1.73, 29.39], [-6.84, 5.26, 29.71], [-9.88, 4.02, 29.59], [-8.97, 2.09, 43.88], [-6.69, 5.03, 43.73], [-9.16, 4.63, 43.0], [-5.49, 6.64, 41.93], [-7.99, 6.2, 41.29], [-8.33, 2.92, 41.07], [-5.34, 6.85, 39.2], [-8.37, 5.68, 38.99], [-8.19, 3.12, 38.38], [-7.17, 7.26, 37.25], [-6.99, 4.7, 36.64], [-10.02, 3.52, 36.4], [-6.99, 7.51, 34.55], [-7.39, 4.21, 34.31], [-9.87, 3.73, 33.64], [-6.15, 5.79, 32.66], [-8.6, 5.48, 31.83], [-9.16, 1.95, 31.69], [-0.95, 4.19, 43.88], [-9.37, 7.13, 43.73], [-1.14, 6.73, 43.0], [-8.17, 0.35, 41.93], [-10.66, 8.29, 41.29], [-0.31, 5.02, 41.07], [-8.02, 0.55, 39.2], [-0.34, 7.78, 38.99], [-0.16, 5.22, 38.38], [-9.84, 0.97, 37.25], [-9.67, 6.8, 36.64], [-1.99, 5.63, 36.42], [-9.7, 1.18, 34.57], [-10.02, 6.26, 34.31], [-1.8, 5.84, 33.68], [-8.88, 7.9, 32.65], [-0.63, 7.39, 31.66], [-1.16, 3.99, 31.75], [-3.62, 6.28, 43.88], [-1.34, 0.84, 43.73], [-3.81, 0.43, 43.0], [-0.14, 2.44, 41.93], [-2.64, 2.0, 41.29], [-2.98, 7.12, 41.07], [-10.69, 2.65, 39.2], [-3.02, 1.49, 38.99], [-2.84, 7.32, 38.38], [-1.82, 3.06, 37.25], [-1.64, 0.51, 36.64], [-4.67, 7.73, 36.4], [-1.65, 3.26, 34.6], [-2.02, 8.34, 34.36], [-4.48, 7.98, 33.63], [-0.88, 1.51, 32.7], [-3.28, 1.23, 31.64], [-3.64, 6.12, 31.8], [-6.3, 8.38, 43.88], [-4.02, 2.94, 43.73], [-6.49, 2.53, 43.0], [-2.82, 4.54, 41.93], [-5.31, 4.1, 41.29], [-5.66, 0.83, 41.07], [-2.67, 4.75, 39.2], [-5.69, 3.59, 38.99], [-5.51, 1.03, 38.38], [-4.49, 5.16, 37.25], [-4.32, 2.61, 36.64], [-7.35, 1.43, 36.41], [-4.33, 5.41, 34.59], [-4.75, 2.08, 34.36], [-7.21, 1.68, 33.66], [-3.51, 3.65, 32.79], [-5.92, 3.28, 31.81], [-6.42, 8.27, 31.71]], "relaxed_positions_A": [[-1.34, 3.94, 6.52], [-4.01, 2.15, 7.26], [-4.02, 7.22, 7.24], [-1.34, 1.19, 8.94], [-1.34, 6.26, 9.15], [-4.01, 4.05, 10.01], [-4.01, 8.21, 11.38], [-1.34, 2.11, 12.12], [-1.34, 5.5, 12.46], [-4.01, 2.88, 13.94], [-4.01, 6.28, 14.28], [-1.34, 0.18, 15.02], [-1.34, 4.37, 16.41], [-4.01, 2.09, 17.16], [-4.01, 7.08, 17.5], [-1.34, 1.31, 18.98], [-1.34, 6.3, 19.32], [-4.01, 4.02, 20.06], [-4.01, 8.21, 21.45], [-1.34, 2.11, 22.2], [-1.34, 5.5, 22.53], [-4.01, 2.88, 24.02], [-4.01, 6.28, 24.35], [-1.34, 0.18, 25.1], [-1.46, 4.44, 26.3], [-4.21, 1.89, 27.14], [-4.44, 7.73, 29.39], [-1.22, 1.16, 29.19], [-1.46, 6.39, 28.93], [-3.79, 3.96, 29.61], [-6.69, 3.94, 6.52], [-9.36, 2.15, 7.26], [-9.37, 7.22, 7.24], [-6.69, 1.19, 8.94], [-6.69, 6.26, 9.15], [-9.36, 4.05, 10.01], [-9.36, 8.21, 11.38], [-6.69, 2.11, 12.12], [-6.69, 5.5, 12.46], [-9.36, 2.88, 13.94], [-9.36, 6.28, 14.28], [-6.69, 0.18, 15.02], [-6.69, 4.37, 16.41], [-9.36, 2.09, 17.16], [-9.36, 7.08, 17.5], [-6.69, 1.31, 18.98], [-6.69, 6.3, 19.32], [-9.36, 4.02, 20.06], [-9.36, 8.21, 21.45], [-6.69, 2.11, 22.2], [-6.69, 5.5, 22.53], [-9.36, 2.88, 24.02], [-9.36, 6.28, 24.35], [-6.69, 0.18, 25.1], [-6.62, 4.35, 26.39], [-9.47, 2.0, 27.07], [-9.2, 7.15, 27.59], [-7.08, 1.81, 29.39], [-6.88, 5.41, 29.65], [-9.91, 4.08, 29.6], [-8.96, 2.05, 43.97], [-6.68, 4.99, 43.82], [-9.16, 4.59, 43.09], [-5.48, 6.6, 42.02], [-7.98, 6.16, 41.38], [-8.32, 2.88, 41.16], [-5.33, 6.81, 39.3], [-8.36, 5.64, 39.08], [-8.18, 3.08, 38.47], [-7.16, 7.22, 37.34], [-6.98, 4.66, 36.73], [-10.01, 3.49, 36.51], [-6.99, 7.45, 34.62], [-7.38, 4.19, 34.38], [-9.86, 3.69, 33.73], [-6.13, 5.77, 32.7], [-8.54, 5.41, 31.86], [-9.16, 1.95, 31.79], [-0.94, 4.15, 43.97], [-9.36, 7.09, 43.82], [-1.13, 6.69, 43.09], [-8.16, 0.31, 42.02], [-10.65, 8.25, 41.38], [-0.3, 4.98, 41.16], [-8.01, 0.52, 39.3], [-0.33, 7.74, 39.08], [-0.16, 5.18, 38.47], [-9.84, 0.93, 37.34], [-9.66, 6.76, 36.73], [-1.98, 5.6, 36.52], [-9.7, 1.13, 34.62], [-10.02, 6.26, 34.38], [-1.79, 5.83, 33.76], [-8.86, 7.84, 32.67], [-0.6, 7.38, 31.66], [-1.13, 3.99, 31.87], [-3.61, 6.24, 43.97], [-1.33, 0.8, 43.82], [-3.81, 0.4, 43.09], [-0.13, 2.4, 42.02], [-2.63, 1.96, 41.38], [-2.97, 7.08, 41.16], [-10.68, 2.61, 39.3], [-3.01, 1.45, 39.08], [-2.83, 7.28, 38.47], [-1.81, 3.02, 37.34], [-1.63, 0.47, 36.73], [-4.66, 7.7, 36.51], [-1.65, 3.23, 34.66], [-2.03, 8.34, 34.44], [-4.48, 7.95, 33.72], [-0.91, 1.48, 32.72], [-3.26, 1.22, 31.65], [-3.63, 6.13, 31.87], [-6.29, 8.34, 43.97], [-4.01, 2.9, 43.82], [-6.48, 2.49, 43.09], [-2.81, 4.5, 42.02], [-5.3, 4.06, 41.38], [-5.65, 0.79, 41.16], [-2.66, 4.71, 39.3], [-5.68, 3.55, 39.08], [-5.51, 0.99, 38.47], [-4.49, 5.12, 37.34], [-4.31, 2.57, 36.73], [-7.34, 1.4, 36.51], [-4.32, 5.37, 34.66], [-4.74, 2.06, 34.46], [-7.18, 1.64, 33.76], [-3.54, 3.62, 32.83], [-5.89, 3.25, 31.86], [-6.38, 8.32, 31.81]], "largest_force_eV_per_A": 0.039}, "notes_on_the_results": {"warnings": ["The Fermi level has reached r²SCAN's own valence band, whose carriers hold it back, so the barriers are less sure. The edges are read just behind the relaxed atoms.", "A negative barrier's size isn't reliable, since the edges were corrected after the charge had settled, and the k-mesh misses the band's extremum. It means that there is little or no barrier, and that the other is about the gap.", "TaAs₂ has few states at its Fermi level, which its faces, strain or doping can therefore move, and it's calculated without spin–orbit coupling.", "The joined cell has rearranged, moving an atom of Sr in Sr₂Sn by 2.0 Å, and another search could end elsewhere."]}, "run_times": ["structure search with the learned potential PET-MAD and D3 (132 atoms): 158 s on 16 vCPUs (Intel Xeon).", "r²SCAN+rVV10 potentials and edges of a bulk crystal in our DFT code (12 atoms): 5 s on 16 vCPUs (AMD EPYC).", "HSE06 band edges of a bulk crystal in our DFT code (12 atoms): 15 s on 16 vCPUs (Intel Xeon).", "r²SCAN+rVV10 relaxation of a slab in our DFT code, 3 runs (60 to 132 atoms): 72 to 534 s each on 16 vCPUs (AMD EPYC, Intel Xeon).", "r²SCAN+rVV10 single point of a slab in our DFT code (132 atoms): 1,068 s on 60 vCPUs (Intel Xeon).", "r²SCAN+rVV10 single point of a slab in our DFT code, 2 runs (60 to 72 atoms): 247 to 281 s each on 16 vCPUs (Intel Xeon)."]}